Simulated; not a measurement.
{"subject": "Diffusion of the Ni interstitial along the coincidence interface of NiAl(110) with O-terminated α-quartz SiO2(0001)", "series": ["Interstitials diffusing along the coincidence interface of NiAl(110) with O-terminated α-quartz SiO2(0001), in which the moving element changes", "Diffusion of the Ni interstitial along interfaces of NiAl (CsCl type), in which the liner or cap changes"], "method": "Plane-wave PAW r²SCAN, at a cutoff of 540 eV, with no spin–orbit coupling, zero-point energy, tunnelling or entropy. The periodic cell has 320 sites and one defect, 8.6 Å from its images. Its size is fixed, as are the atoms at its second interface, 12.1 Å away through the NiAl and 10.9 Å on the other side. The perfect crystal's cell has 128 sites, and meshes that are about as dense. A learned potential proposed the defect's forms and the hops between them, some of several atoms at once, from 4.5 Å into the NiAl, where heights are negative, to 1.0 Å beyond the interface. An optimiser of ours then relaxed on r²SCAN's forces the forms that might be lowest, and the forms and saddles of the lowest routes, aiming at 0.03 eV/Å, on 2 k-points and with a Gaussian smearing of 0.25 eV. Those runs had no spin. Hops in which atoms pass from site to site in a ring round the cell, or that take an antisite about half its width from the rest of the defect, were left out. Each relaxed hop was traced from end to end, in steps that move no atom by more than about 1 Å, so a short one may have no points but its ends and its top. No frequencies were calculated. Each energy is a single point on 14 k-points, with a search for lower electronic states, extrapolated from a smearing of 0.15 eV. There the program solves a few k-points and interpolates to the rest, and the search's trials take a coarser mesh. The other methods are such single points on r²SCAN's deciding structures, on 14 k-points, scaled to their own volume of NiAl: PBEsol (510 eV, lengths × 0.9993) and RPBE (510 eV, lengths × 1.0186). Lengths, charges and moments are r²SCAN's. A route is a chain of hops that carries the defect on without end, at least partly along the named direction, and its migration barrier is its highest point over that defect's lowest form. Forms with Ni on the other element's site, beside an extra atom of that, were sought too, and a barrier counts from one if it's lowest. Hops to them weren't sought systematically, though any that turned up count, and that atom wasn't followed away. The clean interface has the crystal's composition, and a strongly bound defect may mean that a real one doesn't. Each migration barrier counts from the lowest state in its own cell, so where the interface binds the mover it can have a higher one than the crystal and still carry more.", "known_errors": "In random cases without a gap, a second search, twice as hard and on another potential, changed the easiest direction's value by 0.03 eV on average (2% of the mean value), and by over 0.1 eV in 4 of 32, and the other direction's by 0.02 eV on average (1% of the mean value), and by over 0.1 eV in 3 of 32. In tests, mostly of metals' grain boundaries, a new search in a cell of about twice the area changed the easiest direction's value by 0.15 eV on average (8% of the mean value), and by over 0.1 eV in 7 of 12, and the other direction's by 0.13 eV on average (6% of the mean value), and by over 0.1 eV in 3 of 11. One ordered boundary or interface at 0 K isn't a real one, which is more disordered and has many routes.", "lab_check": "This sort missed its lab check, of activation energies along wires' interfaces. Differences between liners or caps were off by 0.39 eV, or 128% of their measured size. Real liners and caps are often amorphous, and ours are crystals.", "clean_interface": {"method": "r²SCAN", "surface_cells_of_wire_and_partner": [15, 8], "angle_between_their_shortest_lattice_vectors_deg": 30.0, "wire_strain_percent": 0, "partner_principal_strains_percent": [2.9, 0.8], "wire_thickness_A": 12.1, "partner_thickness_A": 10.9, "wire_atoms_in_a_full_layer": 30, "wire_atoms_added_at_the_interface": 4, "wires_outer_layers": [{"atoms": 5, "spacing_from_the_partners_first_layer_A": 0.46}, {"atoms": 29, "spacing_from_the_partners_first_layer_A": 2.39}], "pairs_across_the_interface": {"Al-O": {"shortest_A": 1.72, "within_2.24_A": {"pairs_per_nm2": 14.4, "mean_A": 1.88}}, "Al-Si": {"shortest_A": 2.82}, "Ni-O": {"shortest_A": 2.18, "within_2.28_A": {"pairs_per_nm2": 1.1, "mean_A": 2.21}}, "Ni-Si": {"shortest_A": 3.21}}, "work_of_separation_J_m2": 5.68, "parted_face": "The faces keep the interface's own arrangement or number of atoms, so they aren't both perfect.", "work_of_adhesion_against_a_perfect_face_J_m2": 5.0, "work_of_parting_one_layer_within_the_wire_J_m2": 3.37, "bonds_that_the_partners_bare_face_formed_A": {"O-O": [1.44, 1.61, 1.61, 1.61, 1.61, 1.62, 1.62]}, "partner": "Every layer of it has distorted, by 0.31 to 1.19 Å.", "found_by": "learned potentials' searches over translations and the number of the wire's formula units, with the lowest forms relaxed in r²SCAN. The orientation and termination were chosen, and the interface was kept sharp.", "antisites": "The clean interface already has Ni on sites of the crystal's Al (1.3 to 1.6 Å from the plane). Sites here are named by their atoms in the clean cell. So a guest or vacancy in such an atom's place is really on the other sublattice, and its binding includes that antisite's removal, while the other element in its place restores the crystal's order."}, "doubts": ["Some of these results are doubtful; see the notes after them."], "in_the_perfect_crystal": [{"defect": "the Ni interstitial", "searched": {"PET-MAD": {"starts": 82, "forms": 2, "paths": 184}, "r²SCAN": {"forms": 2, "paths": 3, "further_tops_looked_at": 8}}, "forms": [{"form": "A", "atoms_between_sites": ["Ni", "Ni"], "Ni_atom_farthest_off_a_site": {"neighbours_A": {"Ni": [2.08, 2.38, 2.39], "Al": [2.13, 2.13, 2.6, 2.6, 2.61, 2.61]}, "next_atom_beyond_those_A": 2.91, "Voronoi_volume_A3": 10.3, "from_the_nearest_Ni_site_A": 1.04, "Bader_charge_e": -1.79}, "host_atoms_well_off_their_sites": 2, "over_the_lowest_form_eV": {"r²SCAN": 0.0}}, {"form": "B", "atoms_between_sites": ["Al", "Ni"], "Ni_atom_farthest_off_a_site": {"neighbours_A": {"Al": [2.05, 2.27, 2.27], "Ni": [2.15, 2.15]}, "next_atom_beyond_those_A": 2.66, "Voronoi_volume_A3": 10.3, "from_the_nearest_Ni_site_A": 1.6}, "host_atoms_well_off_their_sites": 1, "over_the_lowest_form_eV": {"r²SCAN": 0.22}}], "main_hops": [{"hop": 1, "between_forms": ["A", "B"], "atoms_that_move_A": [["Ni", 0.89]], "Ni_at_the_top": {"neighbours_A": {"Al": [2.05, 2.27, 2.27], "Ni": [2.15, 2.15]}, "next_atom_beyond_those_A": 2.66, "Voronoi_volume_A3": 10.3}, "top": "Its higher end, as no barrier was found between the two.", "top_over_its_two_ends_eV": {"r²SCAN": [0.22, 0.0]}, "top_over_the_lowest_form_eV": {"r²SCAN": 0.22}}], "lowest_route_in_any_direction": {"hops_in_a_repeat": 4, "repeat_A": 5.73, "highest_hop": 1, "migration_barrier_eV": {"r²SCAN": 0.22, "PBEsol": 0.2, "RPBE": 0.18}}}], "at_the_interface": [{"defect": "the Ni interstitial", "searched": {"PET-MAD": {"starts": 396, "forms": 71, "paths": 335}, "r²SCAN": {"forms": 21, "paths": 15, "further_tops_looked_at": 25}}, "forms": [{"form": "A", "atoms_between_sites": ["Al", "Ni"], "Ni_atom_farthest_off_a_site": {"height_A": -1.57, "neighbours_A": {"Al": [2.3, 2.35, 2.61, 2.69, 2.74], "O": [2.37, 2.68], "Ni": [2.41, 2.63, 2.67, 2.7, 2.78]}, "next_atom_beyond_those_A": 3.04, "Voronoi_volume_A3": 12.6, "from_the_nearest_Ni_site_A": 2.36}, "host_atoms_well_off_their_sites": 1, "over_the_lowest_form_eV": {"r²SCAN": 0.0}}, {"form": "B", "atoms_between_sites": ["Ni"], "Ni_atom_farthest_off_a_site": {"height_A": -1.59, "neighbours_A": {"Al": [2.28, 2.36, 2.58, 2.59, 2.67], "O": [2.32, 2.71], "Ni": [2.43, 2.59, 2.63, 2.71, 2.86]}, "next_atom_beyond_those_A": 3.03, "Voronoi_volume_A3": 12.3, "from_the_nearest_Ni_site_A": 2.41}, "host_atoms_well_off_their_sites": 1, "over_the_lowest_form_eV": {"r²SCAN": 0.12}}, {"form": "C", "atoms_between_sites": ["Ni"], "Ni_atom_farthest_off_a_site": {"height_A": -1.61, "neighbours_A": {"Al": [2.28, 2.36, 2.56, 2.57, 2.66], "O": [2.32, 2.71], "Ni": [2.43, 2.57, 2.62, 2.73]}, "next_atom_beyond_those_A": 2.89, "Voronoi_volume_A3": 12.2, "from_the_nearest_Ni_site_A": 2.44}, "host_atoms_well_off_their_sites": 1, "over_the_lowest_form_eV": {"r²SCAN": 0.13}}, {"form": "D", "antisites": ["Ni on Al"], "atoms_between_sites": ["Al", "Al", "Ni", "O", "O"], "Ni_atom_farthest_off_a_site": {"height_A": -3.53, "neighbours_A": {"Ni": [2.34, 2.36, 2.45, 2.48, 2.5, 2.53, 2.65], "Al": [2.47, 2.58, 2.61, 2.63]}, "next_atom_beyond_those_A": 3.08, "Voronoi_volume_A3": 11.4, "from_the_nearest_Ni_site_A": 2.22}, "host_atoms_well_off_their_sites": 5, "over_the_lowest_form_eV": {"r²SCAN": 0.29}}, {"form": "E", "antisites": ["Ni on Al"], "atoms_between_sites": ["Al", "Al", "O"], "Ni_atom_farthest_off_a_site": {"height_A": -3.36, "neighbours_A": {"Ni": [2.36, 2.43, 2.44, 2.51, 2.51, 2.52, 2.54], "Al": [2.44, 2.63, 2.65]}, "next_atom_beyond_those_A": 2.94, "Voronoi_volume_A3": 11.7, "from_the_nearest_Ni_site_A": 2.33}, "host_atoms_well_off_their_sites": 3, "over_the_lowest_form_eV": {"r²SCAN": 0.36}}, {"form": "F", "antisites": ["Ni on Al"], "atoms_between_sites": ["Al", "Al", "Ni", "O", "O"], "Ni_atom_farthest_off_a_site": {"height_A": -3.52, "neighbours_A": {"Ni": [2.34, 2.45, 2.51, 2.53, 2.54, 2.69, 2.79, 3.03], "Al": [2.43, 2.54, 2.58, 2.74, 3.06]}, "next_atom_beyond_those_A": 3.47, "Voronoi_volume_A3": 12.3, "from_the_nearest_Ni_site_A": 2.21}, "host_atoms_well_off_their_sites": 5, "over_the_lowest_form_eV": {"r²SCAN": 0.38}}, {"form": "G", "atoms_between_sites": ["Al", "Ni"], "Ni_atom_farthest_off_a_site": {"height_A": -1.64, "neighbours_A": {"Al": [2.25, 2.51, 2.6, 2.72, 2.79], "Ni": [2.35, 2.4, 2.4, 2.48, 2.53, 2.65]}, "next_atom_beyond_those_A": 3.1, "Voronoi_volume_A3": 11.7, "from_the_nearest_Ni_site_A": 1.93}, "host_atoms_well_off_their_sites": 2, "over_the_lowest_form_eV": {"r²SCAN": 0.52}}, {"form": "H", "atoms_between_sites": ["Ni"], "Ni_atom_farthest_off_a_site": {"height_A": 0.34, "neighbours_A": {"O": [2.03, 2.19], "Al": [2.28, 2.59], "Ni": [2.38, 2.49]}, "next_atom_beyond_those_A": 3.0, "Voronoi_volume_A3": 13.6, "from_the_nearest_Ni_site_A": 2.29, "moment_muB": 0.82}, "host_atoms_well_off_their_sites": 1, "over_the_lowest_form_eV": {"r²SCAN": 0.61}}, {"form": "I", "atoms_between_sites": ["Al", "Ni"], "Ni_atom_farthest_off_a_site": {"height_A": 0.5, "neighbours_A": {"O": [1.87, 1.9]}, "next_atom_beyond_those_A": 2.33, "Voronoi_volume_A3": 14.6, "from_the_nearest_Ni_site_A": 2.25, "moment_muB": 0.39}, "host_atoms_well_off_their_sites": 2, "over_the_lowest_form_eV": {"r²SCAN": 0.93}}, {"form": "J", "atoms_between_sites": ["Ni", "O", "O", "O"], "Ni_atom_farthest_off_a_site": {"height_A": 0.24, "neighbours_A": {"O": [1.93, 2.15], "Ni": [2.25], "Al": [2.28]}, "next_atom_beyond_those_A": 2.58, "Voronoi_volume_A3": 12.8, "from_the_nearest_Ni_site_A": 2.03, "Bader_charge_e": -0.04, "moment_muB": 0.68}, "host_atoms_well_off_their_sites": 3, "over_the_lowest_form_eV": {"r²SCAN": 1.11}}, {"form": "K", "atoms_between_sites": ["Al", "Ni"], "Ni_atom_farthest_off_a_site": {"height_A": 0.32, "neighbours_A": {"O": [1.97, 2.35], "Ni": [2.3, 2.41], "Al": [2.34]}, "next_atom_beyond_those_A": 2.74, "Voronoi_volume_A3": 14.7, "from_the_nearest_Ni_site_A": 2.19, "Bader_charge_e": 0.0, "moment_muB": 0.87}, "host_atoms_well_off_their_sites": 2, "over_the_lowest_form_eV": {"r²SCAN": 1.17}}, {"form": "L", "atoms_between_sites": ["Ni"], "Ni_atom_farthest_off_a_site": {"height_A": 0.54, "neighbours_A": {"O": [1.9, 2.03]}, "next_atom_beyond_those_A": 2.41, "Voronoi_volume_A3": 12.7, "from_the_nearest_Ni_site_A": 2.34, "Bader_charge_e": 0.36, "moment_muB": 0.83}, "host_atoms_well_off_their_sites": 1, "over_the_lowest_form_eV": {"r²SCAN": 1.21}}, {"form": "M", "atoms_between_sites": ["Ni"], "Ni_atom_farthest_off_a_site": {"height_A": 0.0, "neighbours_A": {"O": [1.96, 2.36], "Al": [2.24, 2.27, 2.71], "Ni": [2.32, 2.56], "Si": [2.55]}, "next_atom_beyond_those_A": 3.19, "Voronoi_volume_A3": 14.2, "from_the_nearest_Ni_site_A": 2.3, "Bader_charge_e": -0.61, "moment_muB": 0.44}, "host_atoms_well_off_their_sites": 1, "over_the_lowest_form_eV": {"r²SCAN": 1.26}}, {"form": "N", "atoms_between_sites": ["Al", "Ni"], "Ni_atom_farthest_off_a_site": {"height_A": 0.17, "neighbours_A": {"O": [2.06], "Ni": [2.25, 2.28]}, "next_atom_beyond_those_A": 2.75, "Voronoi_volume_A3": 15.3, "from_the_nearest_Ni_site_A": 2.24, "moment_muB": 0.9}, "host_atoms_well_off_their_sites": 1, "over_the_lowest_form_eV": {"r²SCAN": 1.43}}, {"form": "O", "atoms_between_sites": ["Ni"], "Ni_atom_farthest_off_a_site": {"height_A": 0.48, "neighbours_A": {"O": [2.0, 2.15], "Ni": [2.25], "Al": [2.3, 2.5]}, "next_atom_beyond_those_A": 2.86, "Voronoi_volume_A3": 13.6, "from_the_nearest_Ni_site_A": 2.11, "Bader_charge_e": -0.2, "moment_muB": 0.88}, "host_atoms_well_off_their_sites": 1, "over_the_lowest_form_eV": {"r²SCAN": 1.47}}], "main_hops": [{"hop": 1, "between_forms": ["K", "I"], "atoms_that_move_A": [["O", 0.83]], "O_at_the_top": {"height_A": 0.18, "neighbours_A": {"Si": [1.66]}, "next_atom_beyond_those_A": 2.0, "Voronoi_volume_A3": 12.4, "moment_muB": 0.01}, "top_over_its_two_ends_eV": {"r²SCAN": [-0.09, 0.15]}, "top_over_the_lowest_form_eV": {"r²SCAN": 1.09}}, {"hop": 2, "between_forms": ["N", "A"], "atoms_that_move_A": [["Ni", 2.4]], "Ni_at_the_top": {"height_A": -0.13, "neighbours_A": {"O": [2.16, 2.51], "Ni": [2.26, 2.27], "Al": [2.53], "Si": [2.62]}, "next_atom_beyond_those_A": 2.91, "Voronoi_volume_A3": 15.6, "moment_muB": 0.89}, "top_over_its_two_ends_eV": {"r²SCAN": [0.13, 1.56]}, "top_over_the_lowest_form_eV": {"r²SCAN": 1.56}}, {"hop": 3, "between_forms": ["J", "L"], "atoms_that_move_A": [["O", 1.4], ["O", 1.2], ["O", 1.0], ["Ni", 0.89]], "O_at_the_top": {"height_A": 0.86, "neighbours_A": {"Si": [1.62], "Ni": [1.93], "Al": [2.02, 2.16]}, "next_atom_beyond_those_A": 2.32, "Voronoi_volume_A3": 11.9, "Bader_charge_e": -1.68, "moment_muB": 0.02}, "top_over_its_two_ends_eV": {"r²SCAN": [0.54, 0.44]}, "top_over_the_lowest_form_eV": {"r²SCAN": 1.65}}, {"hop": 4, "between_forms": ["H", "O"], "atoms_that_move_A": [["Ni", 2.2]], "Ni_at_the_top": {"height_A": 0.47, "neighbours_A": {"O": [2.19], "Ni": [2.2]}, "next_atom_beyond_those_A": 2.46, "Voronoi_volume_A3": 13.9, "Bader_charge_e": -0.25, "moment_muB": 0.84}, "top_over_its_two_ends_eV": {"r²SCAN": [1.12, 0.27]}, "top_over_the_lowest_form_eV": {"r²SCAN": 1.74}}, {"hop": 5, "between_forms": ["I", "N"], "atoms_that_move_A": [["Ni", 2.41]], "Ni_at_the_top": {"height_A": 0.26, "neighbours_A": {"O": [2.01], "Ni": [2.15]}, "next_atom_beyond_those_A": 2.49, "Voronoi_volume_A3": 16.6, "moment_muB": 0.92}, "top_over_its_two_ends_eV": {"r²SCAN": [0.82, 0.33]}, "top_over_the_lowest_form_eV": {"r²SCAN": 1.75}}, {"hop": 6, "between_forms": ["K", "A"], "atoms_that_move_A": [["Ni", 2.98], ["Ni", 2.28]], "Ni_at_the_top": {"height_A": -1.65, "neighbours_A": {"Al": [2.28, 2.3], "Ni": [2.3, 2.31], "O": [2.3]}, "next_atom_beyond_those_A": 2.56, "Voronoi_volume_A3": 13.1, "moment_muB": 0.23}, "top_over_its_two_ends_eV": {"r²SCAN": [0.61, 1.78]}, "top_over_the_lowest_form_eV": {"r²SCAN": 1.78}}, {"hop": 7, "between_forms": ["J", "O"], "atoms_that_move_A": [["Ni", 2.86], ["O", 0.93], ["O", 0.89]], "Ni_at_the_top": {"height_A": 0.32, "neighbours_A": {"O": [1.95, 2.1], "Al": [2.17, 2.36]}, "next_atom_beyond_those_A": 2.58, "Voronoi_volume_A3": 13.1, "Bader_charge_e": -0.15, "moment_muB": 0.88}, "top_over_its_two_ends_eV": {"r²SCAN": [0.77, 0.4]}, "top_over_the_lowest_form_eV": {"r²SCAN": 1.88}}, {"hop": 8, "between_forms": ["L", "M"], "atoms_that_move_A": [["Ni", 2.69]], "Ni_at_the_top": {"height_A": 0.13, "neighbours_A": {"O": [1.96, 2.03], "Al": [2.16, 2.37], "Ni": [2.32], "Si": [2.48]}, "next_atom_beyond_those_A": 2.66, "Voronoi_volume_A3": 12.7, "moment_muB": 0.48}, "top_over_its_two_ends_eV": {"r²SCAN": [0.68, 0.63]}, "top_over_the_lowest_form_eV": {"r²SCAN": 1.89}}], "lowest_route_along_[001]": {"hops_in_a_repeat": 4, "repeat_A": {"[001]": 8.59, "[1-10]": 0.0}, "highest_hop": 6, "migration_barrier_eV": {"r²SCAN": 1.78, "PBEsol": 2.07, "RPBE": 1.81}}, "lowest_route_along_[1-10]": {"hops_in_a_repeat": 12, "repeat_A": {"[001]": 0.0, "[1-10]": 20.25}, "highest_hop": 8, "migration_barrier_eV": {"r²SCAN": 1.89, "PBEsol": 2.09, "RPBE": 1.99}}}], "result": {"in the perfect crystal": {"migration_barrier_eV": {"r²SCAN": 0.22, "PBEsol": 0.2, "RPBE": 0.18}}, "along [001]": {"migration_barrier_eV": {"r²SCAN": 1.78, "PBEsol": 2.07, "RPBE": 1.81}}, "along [1-10]": {"migration_barrier_eV": {"r²SCAN": 1.89, "PBEsol": 2.09, "RPBE": 1.99}}, "segregation_energy_eV_negative_if_bound": {"r²SCAN": -3.82, "PBEsol": -3.58, "RPBE": -3.44}, "easiest_top_over_the_lowest_state_in_the_perfect_crystal_eV": {"r²SCAN": -2.04, "PBEsol": -1.51, "RPBE": -1.63}, "easiest_direction_less_the_perfect_crystal_eV": {"r²SCAN": 1.56, "PBEsol": 1.88, "RPBE": 1.63}, "agreement": "The methods agree on the sign. In r²SCAN, PBEsol and RPBE the migration barrier is higher along the interface. They span 0.32 eV, or 17% of the largest.", "with_the_segregation_energy_counted": {"about": "That difference plus the segregation energy is the change in the activation energy of the flux that this defect carries, while it's dilute and in equilibrium with the perfect crystal. A strongly bound one soon fills its sites, and then gains less. Another defect may carry more.", "easiest_direction_less_the_perfect_crystal_eV": {"r²SCAN": -2.26, "PBEsol": -1.71, "RPBE": -1.81}, "agreement": "The methods agree on the sign. In r²SCAN, PBEsol and RPBE that flux has a lower activation energy along the interface. They span 0.55 eV, or 24% of the largest."}, "log10_rates": {"about": "The common logarithm of (kT/h) exp(−E/kT), per second, with that migration barrier as E. The prefactor is assumed, and entropies and correlation are left out, so it may be off by a few powers of ten. It's for a defect that is already there.", "at_100_C": {"easiest direction": {"r²SCAN": -11.2, "PBEsol": -15.1, "RPBE": -11.6, "spread": 3.9}, "perfect crystal": {"r²SCAN": 9.9, "PBEsol": 10.2, "RPBE": 10.5, "spread": 0.6}}, "at_400_C": {"easiest direction": {"r²SCAN": -0.2, "PBEsol": -2.4, "RPBE": -0.4, "spread": 2.2}, "perfect crystal": {"r²SCAN": 11.5, "PBEsol": 11.6, "RPBE": 11.8, "spread": 0.3}}}}, "structures": {"of": "the Ni interstitial, at the interface, relaxed in r²SCAN", "cell_A": [[8.5906, 0.0, 0.0], [0.0, 20.2483, 0.0], [-0.2055, -1.1179, 22.9978]], "interface_at_z_A": 11.5, "symbols": "Al Al Al Al Al Al Al Al Al Al Al Al Al Al Al Si Si Si Si Si Si Si Si O O O O O O O O O O O O O O O O Ni Ni Ni Ni Ni Ni Ni Ni Ni Ni Ni Ni Ni Ni Ni Al Al Al Al Al Al Al Al Al Al Al Al Al Al Al Al Al Al Al Al Al Al Al Al Al Al Al Al Al Al Al Al Al Al Al Al Al Al Al Al Al Al Al Al Al Al Al Al Al Al Al Al Al Al Al Al Al Al Al Al Al Al Al Al Al Al Al Al Al Al Al Al Al Al Al O O O O O O O O O O O O O O O O Si Si Si Si Si Si Si Si O O O O O O O O O O O O O O O O Si Si Si Si Si Si Si Si O O O O O O O O O O O O O O O O Si Si Si Si Si Si Si Si O O O O O O O O O O O O O O O O Si Si Si Si Si Si Si Si O O O O O O O O O O O O O O O O Al Al Ni Ni Ni Ni Ni Ni Ni Ni Ni Ni Ni Ni Ni Ni Ni Ni Ni Ni Ni Ni Ni Ni Ni Ni Ni Ni Ni Ni Ni Ni Ni Ni Ni Ni Ni Ni Ni Ni Ni Ni Ni Ni Ni Ni Ni Ni Ni Ni Ni Ni Ni Ni Ni Ni Ni Ni Ni Ni Ni Ni Ni Ni Ni Ni Ni Ni Ni Ni Ni Ni Ni Ni Ni Ni Ni Ni Ni Ni", "lowest_form_A": [[0.32, 1.73, 0.01], [-0.1, 4.44, 22.55], [0.33, 8.46, 22.94], [0.19, 12.48, 23.0], [0.07, 16.78, 22.88], [2.83, 0.67, 22.97], [3.29, 5.0, 22.6], [2.36, 9.73, 21.54], [2.89, 12.56, 22.99], [3.01, 16.68, 22.89], [5.64, 0.66, 22.92], [6.07, 5.73, 0.18], [5.98, 9.55, 0.02], [5.87, 12.32, 22.56], [5.81, 16.92, 22.61], [6.15, -0.82, 20.42], [6.05, 14.71, 20.44], [5.92, 9.85, 20.38], [5.83, 4.63, 20.53], [1.69, 17.09, 20.41], [1.72, 12.2, 20.11], [1.8, 7.1, 20.4], [1.35, 2.23, 20.61], [6.41, 18.18, 21.43], [6.56, 13.49, 21.38], [6.09, 8.53, 21.29], [6.87, 3.85, 21.57], [2.34, 15.92, 21.35], [2.2, 10.68, 20.13], [2.33, 6.0, 21.45], [1.42, 0.97, 21.67], [5.23, 15.69, 21.45], [5.42, 11.06, 21.35], [4.89, 5.3, 21.72], [5.48, 0.41, 21.19], [1.46, 12.82, 21.64], [1.16, 8.38, 21.2], [1.01, 3.58, 21.42], [0.73, 17.83, 21.5], [7.41, 20.07, 0.19], [7.31, 3.6, 0.29], [7.67, 7.64, 0.39], [7.73, 11.6, 0.33], [7.57, 15.77, 0.08], [1.77, 19.88, 0.2], [2.13, 4.27, 0.26], [1.57, 7.4, 0.3], [1.76, 11.62, 0.53], [1.49, 14.75, 22.98], [4.41, 19.92, 0.24], [4.51, 3.78, 0.38], [3.17, 9.55, 0.44], [4.38, 11.6, 0.14], [4.62, 15.63, 0.08], [0.36, 3.68, 2.02], [0.37, 7.73, 2.27], [0.28, 11.74, 2.32], [0.33, 15.76, 1.97], [0.27, 19.84, 2.04], [3.12, 3.62, 2.24], [3.2, 7.75, 2.06], [3.27, 11.71, 2.25], [3.18, 15.76, 1.94], [3.12, 19.83, 2.11], [6.0, 3.69, 2.2], [6.01, 7.67, 2.08], [6.05, 11.72, 2.06], [6.06, 15.78, 1.98], [6.0, 19.88, 2.05], [0.32, 5.69, 4.14], [0.29, 9.74, 4.22], [0.3, 13.79, 4.09], [0.28, 17.81, 3.92], [0.28, 1.63, 4.06], [3.16, 5.69, 4.16], [3.22, 9.74, 4.21], [3.21, 13.79, 4.06], [3.18, 17.81, 3.94], [3.14, 1.62, 4.11], [6.04, 5.68, 4.11], [6.06, 9.73, 4.17], [6.04, 13.79, 4.02], [6.04, 17.83, 3.96], [6.04, 1.64, 4.08], [0.31, 7.75, 6.16], [0.3, 11.79, 6.24], [0.36, 15.81, 6.05], [0.29, 19.87, 6.08], [0.31, 3.7, 6.19], [3.21, 7.73, 6.16], [3.21, 11.78, 6.22], [3.15, 15.82, 6.03], [3.14, 19.89, 6.05], [3.12, 3.68, 6.15], [6.03, 7.72, 6.14], [6.05, 11.8, 6.24], [6.03, 15.83, 6.03], [6.05, 19.88, 6.04], [6.07, 3.68, 6.15], [0.3, 9.76, 8.21], [0.35, 13.83, 8.22], [0.36, 17.86, 7.99], [0.29, 1.67, 8.18], [0.28, 5.77, 8.22], [3.2, 9.78, 8.22], [3.19, 13.81, 8.11], [3.09, 17.88, 7.93], [3.14, 1.66, 8.05], [3.16, 5.72, 8.14], [6.07, 9.78, 8.19], [6.03, 13.9, 8.06], [6.05, 17.85, 7.94], [6.05, 1.63, 8.07], [6.08, 5.71, 8.11], [0.31, 11.9, 10.34], [0.24, 15.94, 10.26], [0.13, -0.31, 10.33], [0.38, 3.64, 10.59], [0.92, 8.02, 12.22], [3.24, 11.71, 10.39], [3.53, 16.17, 11.02], [3.28, -0.35, 10.14], [3.25, 3.74, 10.47], [3.13, 7.75, 10.42], [6.04, 11.81, 10.6], [5.97, 17.73, 11.66], [5.58, 1.08, 11.94], [5.98, 3.69, 10.04], [6.09, 7.74, 10.23], [4.37, 17.16, 12.46], [4.48, 12.43, 11.74], [4.96, 6.82, 13.17], [4.43, 1.68, 13.1], [0.02, 15.36, 11.93], [0.44, 9.42, 13.09], [0.63, 4.18, 12.31], [0.21, -0.42, 12.27], [7.02, 17.3, 12.97], [7.65, 11.35, 11.7], [7.05, 5.58, 12.31], [7.08, 1.51, 12.73], [3.06, 14.65, 11.93], [2.75, 7.96, 12.3], [3.63, 4.13, 12.26], [2.66, 19.13, 13.04], [8.09, 16.14, 13.21], [8.13, 10.73, 13.18], [8.33, 5.17, 13.18], [8.22, 0.64, 13.4], [3.86, 13.54, 12.82], [3.8, 7.82, 13.55], [4.0, 3.13, 13.5], [3.88, 18.26, 13.57], [5.15, 19.22, 13.86], [5.06, 14.3, 13.61], [4.4, 9.25, 14.0], [5.28, 4.14, 13.94], [0.86, 17.14, 13.68], [0.37, 11.94, 13.87], [0.61, 6.59, 13.7], [0.76, 1.62, 13.98], [7.55, 15.1, 14.33], [6.77, 10.38, 13.96], [7.78, 4.57, 14.6], [7.58, -0.26, 14.62], [2.91, 12.71, 13.85], [2.96, 7.17, 14.77], [2.91, 3.04, 14.68], [3.31, 17.42, 14.85], [6.11, -0.67, 15.13], [6.1, 14.55, 14.84], [5.7, 9.63, 14.89], [6.3, 4.37, 15.22], [1.73, 17.23, 15.12], [1.7, 12.12, 14.77], [1.43, 6.9, 15.17], [1.72, 2.05, 15.19], [6.15, 18.26, 16.04], [6.27, 13.14, 15.58], [6.29, 8.29, 15.58], [6.21, 3.07, 16.14], [1.45, 15.81, 15.76], [2.0, 10.69, 15.48], [1.4, 5.6, 16.1], [2.26, 0.68, 15.85], [5.51, 15.66, 15.87], [5.29, 10.68, 16.03], [5.82, 5.68, 16.02], [5.43, 0.56, 15.93], [1.42, 13.18, 15.96], [0.91, 8.26, 15.88], [0.97, 2.94, 16.32], [1.2, 18.47, 15.99], [5.79, 16.92, 16.84], [5.72, 12.09, 16.68], [6.06, 7.14, 16.69], [5.68, 1.78, 16.95], [1.5, 14.56, 16.77], [1.52, 9.6, 16.59], [1.25, 4.33, 17.1], [1.74, -0.49, 16.83], [4.45, 17.11, 17.73], [4.39, 12.62, 17.41], [4.78, 7.48, 17.6], [4.28, 2.15, 17.67], [0.18, 14.65, 17.7], [0.35, 10.21, 17.52], [-0.09, 4.61, 17.97], [0.52, 0.03, 17.72], [7.12, 16.69, 17.73], [6.91, 11.89, 17.73], [7.4, 7.02, 17.6], [6.81, 1.36, 18.0], [2.88, 14.71, 17.59], [2.82, 9.21, 17.45], [2.6, 4.18, 18.01], [3.03, -0.91, 17.69], [8.17, 15.85, 18.59], [8.06, 11.11, 18.54], [7.96, 5.97, 18.68], [8.08, 0.71, 18.75], [3.85, 13.73, 18.44], [3.88, 8.52, 18.45], [3.62, 3.15, 18.75], [3.89, 18.35, 18.62], [5.21, 19.08, 19.16], [5.12, 14.41, 19.15], [4.83, 9.6, 19.19], [4.86, 3.88, 19.5], [0.85, 16.73, 19.08], [0.37, 12.26, 19.24], [0.66, 6.57, 19.42], [0.21, 1.93, 19.52], [7.43, 15.35, 19.92], [7.35, 10.19, 19.66], [6.75, 5.65, 19.7], [7.6, -0.41, 19.79], [2.92, 13.12, 19.58], [3.07, 7.68, 19.58], [2.78, 2.32, 19.85], [2.96, 17.94, 19.87], [5.24, 5.38, 12.29], [1.31, 18.4, 12.24], [7.42, 1.67, 1.99], [7.56, 5.67, 2.07], [7.48, 9.68, 2.06], [7.43, 13.75, 1.91], [7.38, 17.83, 1.77], [1.72, 1.58, 2.05], [1.76, 5.72, 2.18], [1.7, 9.74, 2.32], [1.76, 13.73, 2.08], [1.74, 17.78, 1.9], [4.57, 1.63, 2.06], [4.5, 5.69, 2.07], [4.72, 9.73, 2.19], [4.7, 13.74, 1.81], [4.66, 17.8, 1.84], [7.5, 3.66, 4.1], [7.44, 7.69, 4.11], [7.42, 11.78, 4.22], [7.46, 15.8, 4.0], [7.46, 19.85, 4.04], [1.68, 3.66, 4.16], [1.8, 7.72, 4.18], [1.78, 11.76, 4.24], [1.75, 15.79, 3.95], [1.69, 19.84, 4.06], [4.59, 3.65, 4.16], [4.61, 7.68, 4.08], [4.66, 11.76, 4.21], [4.62, 15.81, 3.98], [4.6, 19.84, 4.04], [7.49, 5.72, 6.14], [7.46, 9.76, 6.19], [7.5, 13.82, 6.14], [7.5, 17.82, 5.98], [7.49, 1.66, 6.12], [1.72, 5.74, 6.18], [1.76, 9.78, 6.22], [1.75, 13.78, 6.14], [1.72, 17.85, 5.9], [1.68, 1.65, 6.13], [4.61, 5.68, 6.15], [4.63, 9.76, 6.24], [4.61, 13.82, 6.07], [4.58, 17.87, 5.99], [4.6, 1.68, 6.09], [7.44, 7.76, 8.13], [7.45, 11.83, 8.33], [7.56, 15.86, 8.04], [7.48, 19.89, 8.1], [7.55, 3.7, 8.23], [1.8, 7.77, 8.14], [1.77, 11.81, 8.27], [1.77, 15.82, 8.21], [1.7, 19.91, 8.16], [1.72, 3.71, 8.28], [4.61, 7.74, 8.17], [4.65, 11.8, 8.32], [4.5, 15.87, 8.05], [4.59, 19.89, 7.98], [4.54, 3.69, 8.11], [7.46, 9.69, 10.11], [7.32, 13.88, 9.96], [7.46, 17.92, 9.79], [7.38, 1.71, 10.04], [0.32, 7.71, 10.06], [1.72, 9.8, 10.07], [1.92, 13.79, 10.11], [1.77, 17.85, 10.01], [1.81, 1.67, 10.01], [1.77, 5.72, 10.03], [4.68, 9.73, 10.06], [6.0, 15.96, 9.91], [5.93, 19.82, 10.14], [4.59, 1.7, 9.9], [4.66, 5.77, 9.97], [4.55, 17.89, 9.71], [7.41, 5.68, 10.14], [4.69, 13.94, 9.93]], "top_of_the_easiest_route_A": [[0.32, 1.73, 0.01], [-0.1, 4.44, 22.55], [0.33, 8.46, 22.94], [0.19, 12.48, 23.0], [0.07, 16.78, 22.88], [2.83, 0.67, 22.97], [3.29, 5.0, 22.6], [2.36, 9.73, 21.54], [2.89, 12.56, 22.99], [3.01, 16.68, 22.89], [5.64, 0.66, 22.92], [6.07, 5.73, 0.18], [5.98, 9.55, 0.02], [5.87, 12.32, 22.56], [5.81, 16.92, 22.61], [6.15, -0.82, 20.42], [6.05, 14.71, 20.44], [5.92, 9.85, 20.38], [5.83, 4.63, 20.53], [1.69, 17.09, 20.41], [1.72, 12.2, 20.11], [1.8, 7.1, 20.4], [1.35, 2.23, 20.61], [6.41, 18.18, 21.43], [6.56, 13.49, 21.38], [6.09, 8.53, 21.29], [6.87, 3.85, 21.57], [2.34, 15.92, 21.35], [2.2, 10.68, 20.13], [2.33, 6.0, 21.45], [1.42, 0.97, 21.67], [5.23, 15.69, 21.45], [5.42, 11.06, 21.35], [4.89, 5.3, 21.72], [5.48, 0.41, 21.19], [1.46, 12.82, 21.64], [1.16, 8.38, 21.2], [1.01, 3.58, 21.42], [0.73, 17.83, 21.5], [7.41, 20.07, 0.19], [7.31, 3.6, 0.29], [7.67, 7.64, 0.39], [7.73, 11.6, 0.33], [7.57, 15.77, 0.08], [1.77, 19.88, 0.2], [2.13, 4.27, 0.26], [1.57, 7.4, 0.3], [1.76, 11.62, 0.53], [1.49, 14.75, 22.98], [4.41, 19.92, 0.24], [4.51, 3.78, 0.38], [3.17, 9.55, 0.44], [4.38, 11.6, 0.14], [4.62, 15.63, 0.08], [0.36, 3.67, 2.02], [0.37, 7.71, 2.27], [0.28, 11.73, 2.31], [0.32, 15.75, 1.96], [0.27, 19.83, 2.04], [3.12, 3.61, 2.25], [3.19, 7.75, 2.06], [3.27, 11.7, 2.24], [3.17, 15.76, 1.93], [3.12, 19.82, 2.12], [6.0, 3.68, 2.2], [6.0, 7.66, 2.08], [6.04, 11.72, 2.06], [6.06, 15.77, 1.96], [6.0, 19.88, 2.05], [0.31, 5.67, 4.15], [0.26, 9.72, 4.21], [0.28, 13.77, 4.09], [0.27, 17.79, 3.91], [0.29, 1.62, 4.07], [3.16, 5.68, 4.16], [3.22, 9.72, 4.19], [3.21, 13.76, 4.06], [3.17, 17.79, 3.94], [3.14, 1.61, 4.12], [6.03, 5.66, 4.11], [6.06, 9.71, 4.16], [6.04, 13.78, 4.03], [6.04, 17.82, 3.95], [6.03, 1.62, 4.09], [0.28, 7.72, 6.17], [0.27, 11.76, 6.21], [0.3, 15.79, 5.98], [0.29, 19.85, 6.1], [0.3, 3.68, 6.19], [3.2, 7.7, 6.15], [3.21, 11.75, 6.17], [3.17, 15.8, 5.95], [3.13, 19.87, 6.07], [3.12, 3.66, 6.16], [6.02, 7.69, 6.14], [6.04, 11.78, 6.25], [6.03, 15.8, 6.04], [6.04, 19.86, 6.04], [6.06, 3.66, 6.16], [0.27, 9.74, 8.21], [0.46, 13.82, 8.28], [0.35, 17.86, 8.0], [0.29, 1.64, 8.19], [0.27, 5.76, 8.23], [3.17, 9.74, 8.17], [3.21, 13.74, 8.05], [3.1, 17.88, 7.94], [3.14, 1.64, 8.07], [3.15, 5.7, 8.14], [6.04, 9.78, 8.2], [5.94, 13.9, 8.24], [6.04, 17.8, 7.92], [6.04, 1.61, 8.08], [6.07, 5.69, 8.11], [0.26, 11.78, 10.32], [0.23, 15.95, 10.26], [0.09, -0.34, 10.33], [0.37, 3.64, 10.59], [0.95, 8.03, 12.21], [3.06, 11.94, 10.33], [3.55, 16.45, 11.33], [3.31, -0.38, 10.14], [3.24, 3.73, 10.48], [3.11, 7.75, 10.41], [5.95, 11.88, 10.52], [6.04, 17.76, 11.68], [5.62, 1.08, 11.97], [5.98, 3.68, 10.05], [6.02, 7.75, 10.23], [4.49, 17.27, 12.65], [4.47, 12.52, 11.6], [4.96, 6.84, 13.18], [4.45, 1.7, 13.1], [0.17, 15.35, 12.0], [0.45, 9.41, 13.1], [0.63, 4.2, 12.3], [0.24, -0.4, 12.29], [7.12, 17.29, 12.96], [7.58, 11.22, 11.67], [7.07, 5.62, 12.31], [7.1, 1.52, 12.77], [3.17, 14.81, 12.06], [2.77, 8.0, 12.29], [3.64, 4.14, 12.26], [2.72, 19.24, 13.07], [8.19, 16.17, 13.26], [8.15, 10.72, 13.16], [8.35, 5.2, 13.18], [8.27, 0.67, 13.42], [3.96, 13.57, 12.79], [3.83, 7.86, 13.54], [4.03, 3.16, 13.5], [3.94, 18.42, 13.68], [5.23, 19.36, 13.9], [5.22, 14.24, 13.56], [4.46, 9.29, 13.96], [5.31, 4.16, 13.94], [0.94, 17.2, 13.71], [0.44, 11.96, 13.75], [0.64, 6.61, 13.69], [0.83, 1.65, 13.95], [7.64, 15.12, 14.37], [6.84, 10.45, 14.05], [7.8, 4.61, 14.6], [7.68, -0.21, 14.67], [3.0, 12.72, 13.81], [2.98, 7.26, 14.78], [2.96, 3.07, 14.71], [3.35, 17.6, 14.95], [6.2, -0.6, 15.18], [6.17, 14.57, 14.84], [5.72, 9.67, 14.89], [6.32, 4.41, 15.22], [1.78, 17.31, 15.18], [1.75, 12.15, 14.71], [1.46, 6.95, 15.16], [1.76, 2.08, 15.19], [6.2, 18.3, 16.04], [6.32, 13.19, 15.64], [6.3, 8.33, 15.6], [6.24, 3.12, 16.15], [1.53, 15.86, 15.76], [2.0, 10.73, 15.45], [1.44, 5.64, 16.09], [2.26, 0.71, 15.86], [5.53, 15.71, 15.8], [5.27, 10.72, 16.02], [5.84, 5.72, 16.01], [5.5, 0.6, 15.98], [1.45, 13.24, 15.86], [0.91, 8.29, 15.87], [1.0, 2.98, 16.3], [1.17, 18.5, 16.05], [5.8, 16.94, 16.82], [5.73, 12.11, 16.7], [6.06, 7.17, 16.7], [5.69, 1.84, 16.98], [1.52, 14.58, 16.74], [1.52, 9.64, 16.57], [1.25, 4.37, 17.08], [1.73, -0.44, 16.86], [4.44, 17.15, 17.68], [4.38, 12.64, 17.4], [4.76, 7.5, 17.59], [4.27, 2.2, 17.64], [0.19, 14.66, 17.65], [0.35, 10.25, 17.5], [-0.1, 4.65, 17.93], [0.49, 0.1, 17.71], [7.1, 16.68, 17.72], [6.89, 11.89, 17.77], [7.38, 7.06, 17.62], [6.78, 1.43, 18.08], [2.88, 14.72, 17.6], [2.82, 9.26, 17.45], [2.58, 4.22, 18.02], [3.01, -0.87, 17.73], [8.17, 15.84, 18.58], [8.05, 11.11, 18.55], [7.96, 5.99, 18.68], [8.06, 0.75, 18.77], [3.84, 13.74, 18.44], [3.86, 8.54, 18.45], [3.6, 3.17, 18.75], [3.89, 18.36, 18.61], [5.21, 19.07, 19.16], [5.12, 14.42, 19.15], [4.83, 9.61, 19.19], [4.85, 3.89, 19.51], [0.84, 16.72, 19.08], [0.37, 12.27, 19.25], [0.66, 6.57, 19.42], [0.19, 1.96, 19.54], [7.44, 15.32, 19.9], [7.36, 10.18, 19.67], [6.75, 5.64, 19.69], [7.6, -0.4, 19.79], [2.92, 13.11, 19.59], [3.06, 7.69, 19.56], [2.77, 2.32, 19.84], [2.96, 17.92, 19.86], [5.26, 5.4, 12.28], [1.38, 18.46, 12.26], [7.42, 1.66, 2.0], [7.55, 5.66, 2.07], [7.48, 9.67, 2.05], [7.42, 13.75, 1.91], [7.38, 17.82, 1.77], [1.72, 1.58, 2.05], [1.76, 5.72, 2.19], [1.68, 9.74, 2.32], [1.75, 13.72, 2.09], [1.73, 17.78, 1.9], [4.56, 1.62, 2.06], [4.49, 5.68, 2.07], [4.72, 9.72, 2.19], [4.7, 13.74, 1.82], [4.66, 17.8, 1.83], [7.5, 3.64, 4.1], [7.43, 7.67, 4.11], [7.41, 11.77, 4.21], [7.44, 15.79, 3.97], [7.46, 19.84, 4.04], [1.68, 3.65, 4.16], [1.78, 7.73, 4.18], [1.76, 11.74, 4.22], [1.74, 15.76, 3.92], [1.69, 19.81, 4.08], [4.58, 3.64, 4.16], [4.61, 7.67, 4.08], [4.68, 11.74, 4.2], [4.63, 15.8, 3.95], [4.59, 19.82, 4.04], [7.48, 5.69, 6.15], [7.44, 9.74, 6.2], [7.46, 13.79, 6.21], [7.48, 17.81, 5.97], [7.49, 1.63, 6.12], [1.71, 5.72, 6.19], [1.73, 9.73, 6.18], [1.72, 13.75, 6.13], [1.71, 17.81, 5.92], [1.68, 1.63, 6.14], [4.6, 5.64, 6.14], [4.64, 9.73, 6.22], [4.64, 13.79, 6.11], [4.58, 17.85, 5.97], [4.59, 1.66, 6.11], [7.41, 7.76, 8.17], [7.43, 11.85, 8.32], [7.58, 15.8, 8.04], [7.45, 19.86, 8.1], [7.55, 3.69, 8.23], [1.79, 7.74, 8.12], [1.75, 11.73, 8.11], [1.73, 15.9, 7.9], [1.69, 19.89, 8.22], [1.72, 3.69, 8.29], [4.58, 7.72, 8.16], [4.59, 11.77, 8.29], [4.45, 15.86, 8.02], [4.61, 19.86, 8.0], [4.54, 3.67, 8.12], [7.4, 9.67, 10.13], [7.47, 13.86, 9.96], [7.43, 17.88, 9.78], [7.37, 1.71, 10.04], [0.34, 7.72, 10.05], [1.75, 9.82, 10.03], [2.56, 14.99, 9.85], [1.83, 17.8, 10.07], [1.81, 1.65, 10.03], [1.76, 5.71, 10.03], [4.59, 9.78, 10.04], [6.02, 15.91, 9.88], [5.94, 19.81, 10.18], [4.6, 1.68, 9.92], [4.65, 5.76, 9.97], [4.59, 17.83, 9.73], [7.39, 5.7, 10.15], [1.18, 13.73, 11.17]]}, "notes_on_the_results": {"doubts": ["For the Ni interstitial, at the interface: the host can rebuild around it into a structure that is 0.36 eV lower in r²SCAN, at the relaxations' settings. That was set aside, so its forms here are only metastable, and a route through rebuilt ones might have a lower top."]}, "run_times": ["search for forms and paths on the learned potential PET-MAD, 2 runs (321 atoms): 130 to 27,491 s each on 16 vCPUs (AMD EPYC, Intel Xeon).", "r²SCAN relaxations of forms, paths and saddles in the DFT code, 46 runs (321 atoms): 148 to 6,876 s each on 16 vCPUs (AMD EPYC, Intel Xeon).", "search for forms and paths on the learned potential PET-MAD, 15 runs (129 to 321 atoms): 2 to 4,826 s each on 8 vCPUs (AMD EPYC, Intel Xeon).", "r²SCAN relaxations of forms, paths and saddles in the DFT code (321 atoms): 6,159 s on 32 vCPUs (Intel Xeon).", "r²SCAN single point, with a search for lower electronic states, in the DFT code, 23 runs (321 atoms): 99 to 219 s each on one H100.", "PBEsol stresses of the perfect crystal, for its lattice, in the DFT code (2 atoms): 5 s on 16 vCPUs (AMD EPYC).", "PBEsol single point, with a search for lower electronic states, in the DFT code, 5 runs (321 atoms): 44 to 67 s each on one H100.", "RPBE stresses of the perfect crystal, for its lattice, in the DFT code (2 atoms): 7 s on 16 vCPUs (AMD EPYC).", "RPBE single point, with a search for lower electronic states, in the DFT code, 5 runs (321 atoms): 44 to 66 s each on one H100.", "r²SCAN single point, with a search for lower electronic states, in the DFT code, 5 runs (128 to 320 atoms): 32 to 96 s each on one H200.", "PBEsol single point, with a search for lower electronic states, in the DFT code, 4 runs (128 to 320 atoms): 19 to 37 s each on one H200.", "RPBE single point, with a search for lower electronic states, in the DFT code, 4 runs (128 to 320 atoms): 20 to 40 s each on one H200.", "r²SCAN relaxations of forms, paths and saddles in the DFT code, 7 runs (129 atoms): 200 to 5,288 s each on 8 vCPUs (AMD EPYC, Intel Xeon)."]}